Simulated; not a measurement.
{"series": "Interstitials at the coherent twin boundary on (1 1 1) in zinc-blende ZnTe", "what_changes": "the guest", "about": "These values are gathered from the members' own records, and the series may have further members that aren't given here. A pair of members is compared in the methods that have both. The methods disagree on it if two put it in opposite orders, each by more than any stated margin, and it's otherwise too close to tell if one is within that margin. Signs are counted likewise. A percentage is null where the mean size is within the margin. Agreement between methods doesn't show that they're right.", "quantities": [{"quantity": "the segregation energy on the lowest site found in the fault's own layers, in eV", "methods_and_checks": [{"for": ["interstitial H, at a charge of +1", "interstitial Li, at a charge of +1", "interstitial Na, at a charge of +1", "interstitial Cu, at a charge of +1"], "about": "Each energy is against a site far from the fault, and is negative where the fault binds the guest. The fault is polar: in r²SCAN an electron's potential energy steps by −0.009 eV across it, as the height rises towards the cation face. So a positive guest lies 0.009 eV higher anywhere above the fault, until free carriers screen the step. Its energies are shifted to count from the crystal on the other side, with the repeated cell's own field taken out. Every method takes r²SCAN's step, so they agree more than they otherwise would. r²SCAN relaxed a member in the DFT code, with plane waves and PAW, and any other functional is a single point on that structure, scaled to its own volume but for HSE06 and TASK. No segregation energy has been checked against a measurement."}, {"for": ["interstitial He, neutral"], "about": "Each energy is against a site far from the fault, and is negative where the fault binds the guest. r²SCAN relaxed a member in the DFT code, with plane waves and PAW, and any other functional is a single point on that structure, scaled to its own volume but for HSE06 and TASK. No segregation energy has been checked against a measurement."}], "members": [{"member": "interstitial H, at a charge of +1", "r2SCAN": -0.022, "HSE06": -0.017, "PBEsol": -0.025}, {"member": "interstitial He, neutral", "r2SCAN": -0.099, "HSE06": -0.099, "PBEsol": -0.1}, {"member": "interstitial Li, at a charge of +1", "r2SCAN": -0.031, "HSE06": -0.028, "PBEsol": -0.017}, {"member": "interstitial Na, at a charge of +1", "r2SCAN": -0.187, "HSE06": -0.189, "PBEsol": -0.188}, {"member": "interstitial Cu, at a charge of +1", "r2SCAN": -0.045, "HSE06": -0.023, "PBEsol": -0.052}], "agreement": {"margin": 0.01, "all methods": {"on_each_member's_sign": {"agree": 5, "disagree": 0}, "on_each_pair's_order": {"agree": 7, "disagree": 0, "too_close_to_tell": 3}}, "HSE06 against r2SCAN": {"on_each_member's_sign": {"agree": 5, "disagree": 0}, "on_each_pair's_order": {"agree": 7, "disagree": 0, "too_close_to_tell": 3}, "mean_difference": 0.0056, "mean_absolute_difference_as_percent_of_the_mean_size": 8.3, "mean_absolute_difference_in_changes_between_members_as_percent_of_their_mean_size": 13.3}, "PBEsol against r2SCAN": {"on_each_member's_sign": {"agree": 5, "disagree": 0}, "on_each_pair's_order": {"agree": 9, "disagree": 0, "too_close_to_tell": 1}, "mean_difference": 0.0004, "mean_absolute_difference_as_percent_of_the_mean_size": 6.8, "mean_absolute_difference_in_changes_between_members_as_percent_of_their_mean_size": 11.1}}}]}